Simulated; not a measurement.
{"material": "Pnnm InS(100) on P-4m2 Si₃Ge(112) [diamond structure (110)]", "family": "junctions of semiconductors and insulators", "design": {"substrate": "Si3Ge", "film": "InS", "fit": 1}, "method": "One abrupt interface between two stoichiometric slabs in vacuum, at 0 K, with the film strained to the substrate. Indices are on the axes of each space group's standard setting. Each crystal was relaxed beforehand in r²SCAN+rVV10 in VASP. The learned potential PET-MAD ranked its faces and endings, and with D3 chose the arrangement, and but for magnetic metals and some other magnets set the film's thinning and inner displacements and each slab's far face, which DFT holds as they are. r²SCAN+rVV10 in our DFT code (PAW, 480 eV, dipole correction) relaxed up to 6 Å on each side of the interface, and the same atoms of each slab alone, for up to three pairs of endings. The values are those of the pair with the highest work of separation less the cost of its two cuts, which is the potential's less what the bare slabs gain in DFT. Band edges are those of the unstrained bulk crystals in HSE06, plus any spin–orbit shift from r²SCAN in VASP, lined up by the atoms' potentials in each slab's middle, and followed to the interface along any field there.", "check_against_measurements": {"summary": "The valence offsets were compared with published measurements on 103 pairs, whatever face was measured, and the conduction offsets on 40, many of them derived from measured gaps. They were 0.91 and 0.93 eV off (root mean square). Half of the valence offsets were within 0.38 eV, but 19 missed by over 1 eV, and the worst by 3.9 eV. Sorted afterwards, those with a face that is said to be made neutral by a partly filled plane, or with a warning of a field, did no better than predicting no change, and those with a gap of over 6 eV were about 1.2 eV off. The work and the dipole are unchecked. About a fifth of the library was added after this comparison: most of its magnets, ordered alloys and semimetals, every crystal of over 24 atoms, and those with Pr, Nd or a noble gas.", "properties": {"valence offset": {"bar": "missed, with a mean error in a change of 0.92 eV, against a bar of 0.35 and 1.76 for predicting no change", "least_change_taken_as_resolved": "0.95 eV"}, "conduction offset": {"bar": "missed, with a mean error in a change of 0.70 eV, against a bar of 0.35 and 1.42 for predicting no change", "least_change_taken_as_resolved": "0.95 eV"}}}, "warnings": ["Si₃Ge is a small ordered cell, which stands for a crystal whose mixed atoms are usually disordered. Its gap and band edges may differ from a random one's by a few tenths of an eV.", "Nothing tests how far the two crystals would react in time, or whether this interface could be grown. Other faces, endings or oxygen contents can give very different values."], "caution": "Some of these results are doubtful; see the notes after them.", "substrate": {"formula": "Si3Ge", "space_group": "P-4m2", "lattice_lengths_A": [3.868, 3.868, 5.496], "face": "(112)", "cells_in_the_ending": 1, "outer_planes_before_relaxing": "Si₃Ge, Si₃Ge at 2.0 Å", "on_the_relaxed_bare_face": "each element's outermost atom lies at a depth of 0.0 Å for Ge and 0.3 Å for Si", "hse06_gap_eV": 0.82, "r2scan_rvv10_gap_without_spin_orbit_coupling_eV": 0.47, "spin_orbit_coupling_included": true, "bare_ionisation_energy_eV": 5.23, "bare_electron_affinity_eV": 4.41}, "film": {"formula": "InS", "space_group": "Pnnm", "lattice_lengths_A": [4.488, 10.7, 3.954], "face": "(100)", "cells_in_the_ending": 1, "outer_planes_before_relaxing": "S, In at 1.6 Å, S at 2.2 Å, In at 2.7 Å (the cut goes through a plane of S₂, and leaves it partly filled, with S)", "on_the_relaxed_bare_face": "each element's outermost atom lies at a depth of 0.0 Å for S and 1.4 Å for In", "note": "The lattice lengths are the unstrained crystal's, and the bare levels the strained film's.", "hse06_gap_eV": 1.89, "r2scan_rvv10_gap_without_spin_orbit_coupling_eV": 1.48, "spin_orbit_coupling_included": true, "bare_ionisation_energy_eV": 7.29, "bare_electron_affinity_eV": 5.4}, "fit": "2 cells of InS(100) on 2 of Si₃Ge(112), with [001] along [11-1], in 84.8 Å² and 184 atoms; the film is strained by +2.2% and −1.9% in the plane and −0.8% along its normal", "values": {"valence_offset_eV": -1.54, "conduction_offset_eV": -0.48, "work_of_separation_J_per_m2": 1.13, "shortest_distance_across_A": 2.16, "interface_dipole_eV": 0.52, "alignment": "staggered (type II), with the lower conduction edge in InS and the higher valence edge in Si₃Ge"}, "standard_errors": {}, "definitions": {"valence_offset_eV": "The film's valence edge less the substrate's.", "conduction_offset_eV": "The film's conduction edge less the substrate's.", "work_of_separation_J_per_m2": "The energy to part the interface into two relaxed slabs, with the film still strained.", "shortest_distance_across_A": "The shortest distance between an atom of the substrate and one of the film.", "interface_dipole_eV": "How far joining raises the film's levels against the substrate's, from where a common vacuum level puts them."}, "search": ["the learned potential PET-MAD, with D3's dispersion, relaxed 32 placings, and has a work of separation of 1.11 J/m² for this one", "Si₃Ge ends, before relaxing and in one cell of its face, in Si₃Ge, Si₃Ge at 2.0 Å", "InS ends, before relaxing and in one cell of its face, in S, In at 1.6 Å, S at 2.2 Å, In at 2.7 Å (the cut goes through a plane of S₂, and leaves it partly filled, with S)", "Si₃Ge's indices are on its ordered cell's axes, and its (112) is the (110) face of its parent diamond structure", "the far face of Si₃Ge, away from the interface, is capped with hydrogen, which the count of atoms includes"], "other_endings": [], "bonding": "shortest distance across 2.16 Å (S–Si, the film's atom first); contacts within 1.17 times their covalent radii and 0.7 Å of both atoms' shortest: S–Si 2.4 per nm² at 2.16 Å, In–Si 1.2 per nm² at 2.63 Å, In–Ge 1.2 per nm² at 2.66 Å", "structure": {"cell_A": [[0.0, 7.754, 0.0], [-10.941, 0.0, 0.0], [0.0, 0.0, 61.44]], "symbols": "Si Ge Si Si Si Ge Si Si Si Ge Si Si Si Ge Si Si Si Ge Si Si Si Ge Si Si Si Ge Si Si Si Ge Si Si Si Ge Si Si Si Ge Si Si Si Ge Si Si Si Ge Si Si H H H H Si Ge Si Si Si Ge Si Si Si Ge Si Si Si Ge Si Si Si Ge Si Si Si Ge Si Si Si Ge Si Si Si Ge Si Si Si Ge Si Si Si Ge Si Si Si Ge Si Si Si Ge Si Si H H H H S In S In In S S In In S S In In S S In In S S In In S S In In S S In In S S In In S S In In S In S S In S In In S S In In S S In In S S In In S S In In S S In In S S In In S S In In S S In In S In S", "substrate_atoms": 104, "positions_from_the_learned_potential_A": [[-4.06, 3.8, 7.92], [-2.75, 5.78, 7.93], [-2.75, 1.87, 7.95], [-4.12, 7.72, 7.95], [-1.36, 1.85, 9.84], [-5.46, 3.82, 9.84], [-5.47, 7.69, 9.86], [-1.37, 5.77, 9.87], [-4.1, 7.66, 11.77], [-2.74, 1.87, 11.79], [-2.73, 5.75, 11.79], [-4.1, 3.84, 11.81], [-1.37, 5.72, 13.71], [-5.47, 7.68, 13.72], [-5.47, 3.8, 13.72], [-1.37, 1.89, 13.74], [-4.1, 3.79, 15.64], [-2.74, 5.75, 15.66], [-2.74, 1.88, 15.66], [-4.1, 7.71, 15.68], [-1.37, 1.86, 17.58], [-5.47, 3.82, 17.6], [-5.47, 7.7, 17.6], [-1.37, 5.78, 17.62], [-4.1, 7.69, 19.52], [-2.74, 1.89, 19.54], [-2.74, 5.77, 19.54], [-4.1, 3.85, 19.56], [-1.37, 5.76, 21.46], [-5.47, 7.72, 21.48], [-5.47, 3.84, 21.48], [-1.37, 1.92, 21.5], [-4.1, 3.83, 23.4], [-2.74, 5.79, 23.42], [-2.74, 1.91, 23.42], [-4.1, 7.75, 23.44], [-1.39, 1.88, 25.36], [-5.44, 3.84, 25.4], [-5.44, 7.72, 25.39], [-1.39, 5.81, 25.4], [-4.07, 7.69, 27.36], [-2.66, 1.9, 27.41], [-2.67, 5.78, 27.4], [-4.06, 3.87, 27.4], [-1.58, 5.74, 29.52], [-5.47, 7.71, 29.31], [-5.5, 3.85, 29.28], [-1.55, 1.98, 29.6], [-4.94, 3.8, 6.71], [-1.85, 5.8, 6.69], [-1.89, 1.84, 6.72], [-4.99, 7.72, 6.74], [-9.53, 3.8, 7.92], [-8.22, 5.78, 7.93], [-8.22, 1.87, 7.95], [-9.59, 7.72, 7.95], [-6.83, 1.85, 9.84], [-10.94, 3.82, 9.84], [-0.0, 7.69, 9.86], [-6.84, 5.77, 9.87], [-9.57, 7.66, 11.77], [-8.21, 1.87, 11.79], [-8.2, 5.75, 11.79], [-9.57, 3.84, 11.81], [-6.84, 5.72, 13.71], [0.0, 7.68, 13.72], [0.0, 3.8, 13.72], [-6.84, 1.89, 13.74], [-9.57, 3.79, 15.64], [-8.21, 5.75, 15.66], [-8.21, 1.88, 15.66], [-9.57, 7.71, 15.68], [-6.84, 1.86, 17.58], [0.0, 3.82, 17.6], [0.0, 7.7, 17.6], [-6.84, 5.78, 17.62], [-9.57, 7.69, 19.52], [-8.21, 1.89, 19.54], [-8.21, 5.77, 19.54], [-9.57, 3.85, 19.56], [-6.84, 5.76, 21.46], [0.0, 7.72, 21.48], [0.0, 3.84, 21.48], [-6.84, 1.92, 21.5], [-9.57, 3.83, 23.4], [-8.21, 5.79, 23.42], [-8.21, 1.91, 23.42], [-9.57, 7.75, 23.44], [-6.81, 1.88, 25.29], [-0.02, 3.85, 25.35], [-0.02, 7.72, 25.35], [-6.81, 5.81, 25.34], [-9.6, 7.7, 27.26], [-8.23, 1.9, 27.18], [-8.23, 5.79, 27.18], [-9.59, 3.87, 27.3], [-6.88, 5.77, 29.08], [-0.34, 7.74, 29.01], [-0.33, 3.86, 28.96], [-6.85, 1.91, 29.1], [-10.41, 3.8, 6.71], [-7.32, 5.8, 6.69], [-7.36, 1.84, 6.72], [-10.46, 7.72, 6.74], [-2.64, 7.72, 54.75], [-2.95, 1.91, 53.37], [-5.25, 1.9, 52.27], [-0.74, 1.91, 51.51], [-5.45, 7.72, 50.68], [-10.34, 7.73, 50.47], [-2.99, 7.71, 49.89], [-8.01, 7.73, 49.45], [-2.69, 1.9, 48.24], [-8.52, 1.91, 47.86], [-5.15, 1.89, 47.72], [-0.06, 1.89, 47.27], [-5.53, 7.72, 46.09], [-10.63, 7.71, 45.63], [-3.05, 7.72, 45.5], [-8.15, 7.72, 45.04], [-2.68, 1.91, 43.87], [-8.52, 1.91, 43.41], [-5.15, 1.89, 43.27], [-0.06, 1.89, 42.82], [-5.53, 7.72, 41.64], [-10.63, 7.71, 41.18], [-3.05, 7.72, 41.05], [-8.15, 7.72, 40.59], [-2.68, 1.91, 39.42], [-8.52, 1.91, 38.96], [-5.15, 1.89, 38.82], [-0.06, 1.89, 38.37], [-5.53, 7.72, 37.19], [-10.64, 7.71, 36.74], [-3.14, 7.71, 36.41], [-8.16, 7.72, 36.21], [-2.54, 1.89, 34.89], [-8.46, 1.9, 34.55], [-4.58, 1.93, 33.4], [-10.93, 1.9, 33.86], [-5.23, 7.72, 31.99], [-10.63, 7.71, 32.29], [-8.06, 7.71, 32.15], [-8.5, 1.91, 30.45], [-2.64, 3.84, 54.75], [-2.95, 5.78, 53.37], [-5.25, 5.78, 52.27], [-0.74, 5.79, 51.51], [-5.45, 3.84, 50.68], [-10.34, 3.85, 50.47], [-2.99, 3.84, 49.89], [-8.01, 3.85, 49.45], [-2.69, 5.78, 48.24], [-8.52, 5.79, 47.86], [-5.15, 5.77, 47.72], [-0.06, 5.77, 47.27], [-5.53, 3.84, 46.09], [-10.63, 3.83, 45.63], [-3.05, 3.85, 45.5], [-8.15, 3.84, 45.04], [-2.68, 5.78, 43.87], [-8.52, 5.79, 43.41], [-5.15, 5.77, 43.27], [-0.06, 5.77, 42.82], [-5.53, 3.84, 41.64], [-10.63, 3.83, 41.18], [-3.05, 3.85, 41.05], [-8.15, 3.84, 40.59], [-2.68, 5.78, 39.42], [-8.52, 5.79, 38.96], [-5.15, 5.77, 38.82], [-0.06, 5.77, 38.37], [-5.53, 3.84, 37.19], [-10.64, 3.84, 36.74], [-3.13, 3.83, 36.42], [-8.16, 3.84, 36.2], [-2.54, 5.77, 34.9], [-8.46, 5.78, 34.56], [-4.58, 5.77, 33.42], [-10.93, 5.77, 33.86], [-5.2, 3.85, 31.93], [-10.63, 3.84, 32.3], [-8.04, 3.85, 32.16], [-8.53, 5.77, 30.44]], "relaxed_positions_A": [[-4.06, 3.8, 7.92], [-2.75, 5.78, 7.93], [-2.75, 1.87, 7.95], [-4.12, 7.72, 7.95], [-1.36, 1.85, 9.84], [-5.46, 3.82, 9.84], [-5.47, 7.69, 9.86], [-1.37, 5.77, 9.87], [-4.1, 7.66, 11.77], [-2.74, 1.87, 11.79], [-2.73, 5.75, 11.79], [-4.1, 3.84, 11.81], [-1.37, 5.72, 13.71], [-5.47, 7.68, 13.72], [-5.47, 3.8, 13.72], [-1.37, 1.89, 13.74], [-4.1, 3.79, 15.64], [-2.74, 5.75, 15.66], [-2.74, 1.88, 15.66], [-4.1, 7.71, 15.68], [-1.37, 1.86, 17.58], [-5.47, 3.82, 17.6], [-5.47, 7.7, 17.6], [-1.37, 5.78, 17.62], [-4.1, 7.69, 19.52], [-2.74, 1.89, 19.54], [-2.74, 5.77, 19.54], [-4.1, 3.85, 19.56], [-1.37, 5.76, 21.46], [-5.47, 7.72, 21.48], [-5.47, 3.84, 21.48], [-1.37, 1.92, 21.5], [-4.1, 3.83, 23.4], [-2.74, 5.79, 23.42], [-2.74, 1.91, 23.42], [-4.1, 7.75, 23.44], [-1.41, 1.89, 25.38], [-5.43, 3.84, 25.39], [-5.43, 7.73, 25.39], [-1.41, 5.81, 25.41], [-4.09, 7.69, 27.37], [-2.71, 1.9, 27.41], [-2.71, 5.78, 27.41], [-4.09, 3.87, 27.4], [-1.58, 5.74, 29.51], [-5.49, 7.71, 29.34], [-5.51, 3.86, 29.32], [-1.53, 1.96, 29.58], [-4.94, 3.8, 6.71], [-1.85, 5.8, 6.69], [-1.89, 1.84, 6.72], [-4.99, 7.72, 6.74], [-9.53, 3.8, 7.92], [-8.22, 5.78, 7.93], [-8.22, 1.87, 7.95], [-9.59, 7.72, 7.95], [-6.83, 1.85, 9.84], [-10.94, 3.82, 9.84], [-0.0, 7.69, 9.86], [-6.84, 5.77, 9.87], [-9.57, 7.66, 11.77], [-8.21, 1.87, 11.79], [-8.2, 5.75, 11.79], [-9.57, 3.84, 11.81], [-6.84, 5.72, 13.71], [0.0, 7.68, 13.72], [0.0, 3.8, 13.72], [-6.84, 1.89, 13.74], [-9.57, 3.79, 15.64], [-8.21, 5.75, 15.66], [-8.21, 1.88, 15.66], [-9.57, 7.71, 15.68], [-6.84, 1.86, 17.58], [0.0, 3.82, 17.6], [0.0, 7.7, 17.6], [-6.84, 5.78, 17.62], [-9.57, 7.69, 19.52], [-8.21, 1.89, 19.54], [-8.21, 5.77, 19.54], [-9.57, 3.85, 19.56], [-6.84, 5.76, 21.46], [0.0, 7.72, 21.48], [0.0, 3.84, 21.48], [-6.84, 1.92, 21.5], [-9.57, 3.83, 23.4], [-8.21, 5.79, 23.42], [-8.21, 1.91, 23.42], [-9.57, 7.75, 23.44], [-6.8, 1.89, 25.28], [-0.04, 3.85, 25.35], [-0.03, 7.72, 25.35], [-6.79, 5.81, 25.32], [-9.57, 7.7, 27.26], [-8.2, 1.9, 27.17], [-8.2, 5.79, 27.17], [-9.55, 3.87, 27.3], [-6.91, 5.77, 29.11], [-0.35, 7.73, 28.91], [-0.35, 3.86, 28.85], [-6.87, 1.92, 29.12], [-10.41, 3.8, 6.71], [-7.32, 5.8, 6.69], [-7.36, 1.84, 6.72], [-10.46, 7.72, 6.74], [-2.63, 7.73, 54.82], [-2.95, 1.91, 53.44], [-5.25, 1.91, 52.34], [-0.74, 1.92, 51.58], [-5.45, 7.72, 50.75], [-10.34, 7.73, 50.54], [-2.98, 7.72, 49.96], [-8.0, 7.73, 49.52], [-2.69, 1.9, 48.32], [-8.52, 1.91, 47.93], [-5.15, 1.9, 47.8], [-0.06, 1.9, 47.34], [-5.53, 7.72, 46.16], [-10.62, 7.71, 45.7], [-3.05, 7.73, 45.57], [-8.14, 7.72, 45.11], [-2.67, 1.91, 43.94], [-8.52, 1.91, 43.48], [-5.15, 1.9, 43.34], [-0.06, 1.9, 42.89], [-5.53, 7.72, 41.71], [-10.62, 7.71, 41.25], [-3.05, 7.73, 41.12], [-8.14, 7.72, 40.66], [-2.67, 1.91, 39.49], [-8.52, 1.91, 39.03], [-5.15, 1.9, 38.89], [-0.06, 1.9, 38.44], [-5.53, 7.72, 37.26], [-10.61, 7.72, 36.83], [-3.14, 7.72, 36.47], [-8.13, 7.72, 36.22], [-2.58, 1.9, 34.9], [-8.47, 1.9, 34.62], [-4.65, 1.92, 33.48], [-10.95, 1.9, 33.9], [-5.2, 7.71, 31.98], [-10.62, 7.72, 32.37], [-8.04, 7.71, 32.12], [-8.57, 1.91, 30.46], [-2.63, 3.85, 54.82], [-2.95, 5.79, 53.44], [-5.25, 5.78, 52.34], [-0.74, 5.8, 51.58], [-5.45, 3.85, 50.75], [-10.34, 3.86, 50.54], [-2.98, 3.84, 49.96], [-8.0, 3.85, 49.52], [-2.69, 5.78, 48.32], [-8.52, 5.79, 47.93], [-5.15, 5.78, 47.8], [-0.06, 5.78, 47.34], [-5.53, 3.84, 46.16], [-10.62, 3.83, 45.7], [-3.05, 3.85, 45.57], [-8.14, 3.85, 45.11], [-2.67, 5.79, 43.94], [-8.52, 5.79, 43.48], [-5.15, 5.78, 43.34], [-0.06, 5.78, 42.89], [-5.53, 3.84, 41.71], [-10.62, 3.83, 41.25], [-3.05, 3.85, 41.12], [-8.14, 3.85, 40.66], [-2.67, 5.79, 39.49], [-8.52, 5.79, 39.03], [-5.15, 5.78, 38.89], [-0.06, 5.78, 38.44], [-5.53, 3.84, 37.26], [-10.61, 3.84, 36.83], [-3.14, 3.84, 36.48], [-8.13, 3.84, 36.22], [-2.57, 5.78, 34.91], [-8.47, 5.78, 34.63], [-4.65, 5.77, 33.5], [-10.94, 5.78, 33.91], [-5.18, 3.85, 31.93], [-10.61, 3.84, 32.38], [-8.03, 3.85, 32.13], [-8.61, 5.77, 30.44]], "largest_force_eV_per_A": 0.062}, "notes_on_the_results": {"warnings": ["Alone, the slab of Si₃Ge has states deep in its gap, as a face that isn't fully reconstructed does. Its bare levels, the dipole and the work may therefore be far from a real surface's, and so may the line-up where the crystals hardly bond.", "InS's bare levels, and so the dipole, are those of its partly filled plane, and may be far from a real surface's. So may the line-up, where the crystals hardly bond."]}, "run_times": ["structure search with the learned potential PET-MAD and D3 (184 atoms): 508 s on 16 vCPUs (AMD EPYC).", "r²SCAN+rVV10 potentials and edges of a bulk crystal in our DFT code, 2 runs (4 to 8 atoms): 4 to 10 s each on 16 vCPUs (AMD EPYC, Intel Xeon).", "HSE06 band edges of a bulk crystal in our DFT code, 2 runs (4 to 8 atoms): 7 to 8 s each on 16 vCPUs (AMD EPYC).", "r²SCAN+rVV10 relaxation of a slab in our DFT code, 3 runs (80 to 184 atoms): 75 to 432 s each on 16 vCPUs (AMD EPYC, Intel Xeon).", "r²SCAN+rVV10 single point of a slab in our DFT code, 3 runs (80 to 184 atoms): 51 to 195 s each on 16 vCPUs (AMD EPYC, Intel Xeon)."]}